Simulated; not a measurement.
{"formula": "Hf5Ge3P", "space_group": "P6_3/mcm", "property": "plasma frequency and Fermi velocity", "method": {"name": "r²SCAN", "program": "The DFT code and BoltzTraP2 26.3.1", "known_error": "In our tests on 28 metals, its plasma frequencies missed the measured ones by 13% in the median and were mostly too high, most of all in the magnets Fe and FeSn, at 1.7 and 2.6 times the measured."}, "notes": ["BoltzTraP2 interpolated the bands from 952 irreducible k-points. The sums over the Fermi surface are at 300 K, without spin–orbit coupling. The plasma frequency is Drude's, unscreened. All electrons are taken to have one mean free path λ, which isn't calculated. Correlations that make electrons heavier are left out."], "structure": {"cell": {"a": 8.109, "c": 5.693}, "sites": [["Hf", "4d", "1/3", "2/3", 0], ["Hf", "6g", 0.2622, 0, 0.25], ["Ge", "6g", 0.6027, 0, 0.25], ["P", "2b", 0, 0, 0]], "relaxed_in": "r²SCAN", "starting_structure": "a guess, made by putting other elements into a known structure and scaling its cell"}, "values": {"plasma_frequency_eV": 3.23, "rms_fermi_velocity_1e5_m_per_s": 4.63, "resistivity_times_mean_free_path_1e-16_ohm_m2": 22.5, "lowest_plasma_frequency_eV": 2.71, "highest_plasma_frequency_eV": 4.08, "resistivity_times_mean_free_path_along_best_axis_1e-16_ohm_m2": 14.8, "resistivity_times_mean_free_path_along_worst_axis_1e-16_ohm_m2": 30.6}, "ground_state": {"method": "r²SCAN", "program": "dft", "energy_above_hull_meV_per_atom": 3, "magnetic_order": "none"}, "notes_on_the_results": {"notes": ["The plasma frequency is 2.71 eV in the ab plane and 4.08 along c, with a root mean square of 3.23. On their own k-mesh, these sums have 0.34 states per eV and atom at the Fermi level.", "The resistivity times λ is 30.6 × 10⁻¹⁶ Ω m² in the ab plane and 14.8 along c, with a harmonic mean of 22.5."]}, "run_times": {"this_property": ["r²SCAN single point with band energies, 9 runs (18 atoms, 175 k-points): from 14 s (bands at 35 k-points) to 3.6 min (bands at 952 k-points) on 16 vCPUs, summing to 12 min.", "BoltzTraP2, band interpolation and Boltzmann transport, 5 runs (18 atoms, 7 bands): from 4 s (35 irreducible k-points) to 15 s (952 irreducible k-points) on 4 vCPUs (AMD EPYC), summing to 32 s.", "Together these used 3.3 vCPU-hours."]}}